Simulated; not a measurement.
{"material": "Fm-3m PaN(100) on P4₂/nmc HfO₂(001)", "family": "metals on semiconductors and insulators", "design": {"substrate": "HfO2 P4_2/nmc", "film": "PaN", "fit": 1}, "method": "One abrupt interface between two stoichiometric slabs in vacuum, at 0 K, with the film strained to the substrate. Indices are on the axes of each space group's standard setting. Each crystal was relaxed beforehand in r²SCAN+rVV10 in VASP. The learned potential PET-MAD ranked its faces and endings, and with D3 chose the arrangement, and but for magnetic metals and some other magnets set the film's thinning and inner displacements and each slab's far face, which DFT holds as they are. r²SCAN+rVV10 in our DFT code (PAW, 480 eV, dipole correction) relaxed up to 6 Å on each side of the interface, and the same atoms of each slab alone, for up to three pairs of endings. The values are those of the pair with the highest work of separation less the cost of its two cuts, which is the potential's less what the bare slabs gain in DFT. Band edges are those of the unstrained bulk crystals in HSE06, plus any spin–orbit shift from r²SCAN in VASP, lined up by the atoms' potentials in each slab's middle, and followed to the interface along any field there.", "check_against_measurements": {"summary": "The barriers were compared with published measurements on 249 pairs, whatever face was measured and with a pair's two barriers related by its measured gap, and were 0.45 eV off for electrons and 0.53 for holes (root mean square), with the largest misses on wide gaps. Their differences between two substrates under one metal beat predicting none, though for electrons only narrowly without the gaps of over 5 eV, but those between two metals on one substrate didn't: they were 0.44 eV off against 0.38, though 70% of those measured at 0.2 eV or more had the right sign. The works were compared with those of 62 pairs, mostly from liquid drops on ceramics or glass and then raised by 28% (the median by which the solid metals' calculated surface energies exceed their liquids' measured surface tensions), and were 0.76 J/m² too high on average, most of all on nitrides, SiC and diamond, and their differences were worse than predicting none (1.04 against 0.54 J/m²). The dipole is unchecked. Where two metals' barriers were calculated to differ by 0.65 eV or more, the measured difference was typically a third of that, so a ranking of metals is the calculation's, and may not hold in real contacts. The 25 electron barriers that were calculated at 0.6 eV or less, with 1.5 eV or more for holes, were 0.5 eV too low on average. About a fifth of the library was added after this comparison: most of its magnets, ordered alloys and semimetals, every crystal of over 24 atoms, and those with Pr, Nd or a noble gas. Eleven electron barriers with those metals, seven of them Cr's, were then 0.77 eV off, or 0.43 without Cr on BN, which was 2.2 eV too low. Three more were stopped unfinished.", "properties": {"electron barrier": {"bar": "missed, with an error in a change of substrate of 0.63 eV, against a bar of 0.40 and 1.31 for predicting no change", "least_change_taken_as_resolved": "0.65 eV"}, "hole barrier": {"bar": "missed, with an error in a change of substrate of 0.80 eV, against a bar of 0.40 and 1.71 for predicting no change", "least_change_taken_as_resolved": "0.8 eV"}}, "failed": {"a barrier's change between two metals on one substrate": "an error of 0.44 eV, against a bar of 0.40 and 0.38 for predicting no change", "work of separation": "an error in a change of 1.04 J/m², against a bar of 0.45 and 0.54 for predicting no change"}}, "known_limit": "Against measurements of liquid metals on crystals with a gap, this method's works of separation did worse than predicting no change. They are those of ideal, clean faces, and can be many times the measured ones, above all on diamond, SiC and nitrides.", "warnings": ["Nothing tests how far the two crystals would react in time, or whether this interface could be grown. Other faces, endings or oxygen contents can give very different values."], "substrate": {"formula": "HfO2", "space_group": "P4_2/nmc", "lattice_lengths_A": [3.564, 3.564, 5.152], "face": "(001)", "cells_in_the_ending": 1, "outer_planes_before_relaxing": "O, Hf at 1.0 Å, O at 2.1 Å, O at 2.6 Å", "on_the_relaxed_bare_face": "each element's outermost atom lies at a depth of 0.0 Å for O and 0.9 Å for Hf", "hse06_gap_eV": 6.3, "r2scan_rvv10_gap_without_spin_orbit_coupling_eV": 5.16, "spin_orbit_coupling_included": true, "bare_ionisation_energy_eV": 9.08, "bare_electron_affinity_eV": 2.78}, "film": {"formula": "PaN", "space_group": "Fm-3m", "lattice_lengths_A": [4.935, 4.935, 4.935], "face": "(100)", "cells_in_the_ending": 1, "outer_planes_before_relaxing": "PaN, PaN at 2.5 Å", "on_the_relaxed_bare_face": "each element's outermost atom lies at a depth of 0.0 Å for N and 0.1 Å for Pa", "note": "The lattice lengths are the unstrained crystal's, and the bare levels the strained film's.", "bare_work_function_eV": 2.6}, "fit": "1 cell of PaN(100) on 1 of HfO₂(001), with [01-1] along [100], in 12.7 Å² and 31 atoms; the film is strained by +2.1% and +2.1% in the plane and −1.7% along its normal", "values": {"electron_barrier_eV": 0.52, "hole_barrier_eV": 5.78, "work_of_separation_J_per_m2": 2.03, "shortest_distance_across_A": 2.28, "interface_dipole_eV": -0.69}, "standard_errors": {}, "definitions": {"electron_barrier_eV": "The substrate's conduction edge less the Fermi level.", "hole_barrier_eV": "The Fermi level less the substrate's valence edge.", "work_of_separation_J_per_m2": "The energy to part the interface into two relaxed slabs, with the film still strained.", "shortest_distance_across_A": "The shortest distance between an atom of the substrate and one of the film.", "interface_dipole_eV": "How far joining raises the film's levels against the substrate's, from where a common vacuum level puts them."}, "search": ["the learned potential PET-MAD, with D3's dispersion, relaxed 32 placings, and has a work of separation of 2.45 J/m² for this one", "HfO₂ ends, before relaxing and in one cell of its face, in O, Hf at 1.0 Å, O at 2.1 Å, O at 2.6 Å", "PaN ends, before relaxing and in one cell of its face, in PaN, PaN at 2.5 Å"], "other_endings": [], "bonding": "shortest distance across 2.28 Å (Pa–O, the film's atom first); contacts within 1.17 times their covalent radii and 0.7 Å of both atoms' shortest: Pa–O 7.9 per nm² at 2.28 Å", "structure": {"cell_A": [[3.564, 0.0, 0.0], [0.0, 3.564, 0.0], [0.0, 0.0, 43.2]], "symbols": "O Hf O O Hf O O Hf O O Hf O O Hf O O Hf O O Hf O Pa N Pa N Pa N Pa N Pa N", "substrate_atoms": 21, "positions_from_the_learned_potential_A": [[1.76, 0.01, 6.83], [1.76, 1.79, 7.78], [3.54, 1.79, 8.71], [1.76, 0.01, 9.44], [3.54, 0.0, 10.42], [3.56, 1.78, 11.41], [1.78, 0.0, 12.01], [1.78, 1.78, 13.03], [0.0, 1.78, 14.06], [1.78, 0.0, 14.56], [0.0, 0.0, 15.6], [0.0, 1.78, 16.64], [1.78, 0.0, 17.14], [1.78, 1.78, 18.18], [3.56, 1.78, 19.27], [1.8, 3.56, 19.78], [0.0, 3.55, 20.74], [0.31, 1.77, 21.8], [2.14, 3.55, 22.5], [1.94, 1.77, 23.35], [0.18, 1.78, 24.4], [0.16, 1.76, 36.29], [1.86, 0.01, 36.37], [1.95, 3.54, 33.95], [0.15, 1.77, 34.04], [0.17, 1.77, 31.54], [1.96, 3.55, 31.54], [1.96, 3.55, 29.11], [0.16, 1.78, 29.08], [0.18, 1.77, 26.67], [1.94, 0.02, 26.77]], "relaxed_positions_A": [[1.76, 0.01, 6.83], [1.76, 1.79, 7.78], [3.54, 1.79, 8.71], [1.76, 0.01, 9.44], [3.54, 0.0, 10.42], [3.56, 1.78, 11.41], [1.78, 0.0, 12.01], [1.78, 1.78, 13.03], [0.0, 1.78, 14.06], [1.78, 0.0, 14.56], [0.0, 0.0, 15.6], [0.0, 1.78, 16.64], [1.78, 0.0, 17.14], [1.78, 1.78, 18.18], [3.56, 1.78, 19.19], [1.8, 3.56, 19.77], [0.0, 3.55, 20.77], [0.32, 1.77, 21.74], [2.12, 3.55, 22.5], [1.94, 1.77, 23.38], [0.18, 1.77, 24.32], [0.15, 1.77, 36.23], [1.86, 0.02, 36.3], [1.94, 3.55, 33.88], [0.15, 1.78, 33.97], [0.17, 1.78, 31.47], [1.95, 3.56, 31.47], [1.95, 3.56, 29.04], [0.17, 1.78, 29.05], [0.17, 1.78, 26.61], [1.96, 0.01, 26.57]], "largest_force_eV_per_A": 0.061}, "run_times": ["structure search with the learned potential PET-MAD and D3 (31 atoms): 64 s on 16 vCPUs (AMD EPYC).", "r²SCAN+rVV10 potentials and edges of a bulk crystal in our DFT code (6 atoms): 4 s on 16 vCPUs (AMD EPYC).", "HSE06 band edges of a bulk crystal in our DFT code (6 atoms): 7 s on 16 vCPUs (AMD EPYC).", "r²SCAN+rVV10 relaxation of a slab in our DFT code, 2 runs (10 to 31 atoms): 142 to 1,407 s each on 16 vCPUs (Intel Xeon).", "r²SCAN+rVV10 single point of a slab in our DFT code, 2 runs (10 to 31 atoms): 42 to 484 s each on 16 vCPUs (Intel Xeon).", "r²SCAN+rVV10 relaxation of a slab in our DFT code (21 atoms): 32 s on 16 vCPUs (AMD EPYC).", "r²SCAN+rVV10 single point of a slab in our DFT code (21 atoms): 23 s on 16 vCPUs (AMD EPYC)."]}